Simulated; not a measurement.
{"material": "R-3m PtCoO₂(01-12) on Pbam PbZrO₃(001)", "family": "metals on semiconductors and insulators", "design": {"substrate": "PbZrO3", "film": "PtCoO2", "fit": 1}, "method": "One abrupt interface between two stoichiometric slabs in vacuum, at 0 K, with the film strained to the substrate. Indices are on the axes of each space group's standard setting. Each crystal was relaxed beforehand in r²SCAN+rVV10 in VASP. The learned potential PET-MAD ranked its faces and endings, and with D3 chose the arrangement, and but for magnetic metals and some other magnets set the film's thinning and inner displacements and each slab's far face, which DFT holds as they are. r²SCAN+rVV10 in our DFT code (PAW, 480 eV, dipole correction) relaxed up to 6 Å on each side of the interface, and the same atoms of each slab alone, for up to three pairs of endings. The values are those of the pair with the highest work of separation less the cost of its two cuts, which is the potential's less what the bare slabs gain in DFT. Band edges are those of the unstrained bulk crystals in HSE06, plus any spin–orbit shift from r²SCAN in VASP, lined up by the atoms' potentials in each slab's middle, and followed to the interface along any field there.", "check_against_measurements": {"summary": "The barriers were compared with published measurements on 249 pairs, whatever face was measured and with a pair's two barriers related by its measured gap, and were 0.45 eV off for electrons and 0.53 for holes (root mean square), with the largest misses on wide gaps. Their differences between two substrates under one metal beat predicting none, though for electrons only narrowly without the gaps of over 5 eV, but those between two metals on one substrate didn't: they were 0.44 eV off against 0.38, though 70% of those measured at 0.2 eV or more had the right sign. The works were compared with those of 62 pairs, mostly from liquid drops on ceramics or glass and then raised by 28% (the median by which the solid metals' calculated surface energies exceed their liquids' measured surface tensions), and were 0.76 J/m² too high on average, most of all on nitrides, SiC and diamond, and their differences were worse than predicting none (1.04 against 0.54 J/m²). The dipole is unchecked. Where two metals' barriers were calculated to differ by 0.65 eV or more, the measured difference was typically a third of that, so a ranking of metals is the calculation's, and may not hold in real contacts. The 25 electron barriers that were calculated at 0.6 eV or less, with 1.5 eV or more for holes, were 0.5 eV too low on average. About a fifth of the library was added after this comparison: most of its magnets, ordered alloys and semimetals, every crystal of over 24 atoms, and those with Pr, Nd or a noble gas. Eleven electron barriers with those metals, seven of them Cr's, were then 0.77 eV off, or 0.43 without Cr on BN, which was 2.2 eV too low. Three more were stopped unfinished.", "properties": {"electron barrier": {"bar": "missed, with an error in a change of substrate of 0.63 eV, against a bar of 0.40 and 1.31 for predicting no change", "least_change_taken_as_resolved": "0.65 eV"}, "hole barrier": {"bar": "missed, with an error in a change of substrate of 0.80 eV, against a bar of 0.40 and 1.71 for predicting no change", "least_change_taken_as_resolved": "0.8 eV"}}, "failed": {"a barrier's change between two metals on one substrate": "an error of 0.44 eV, against a bar of 0.40 and 0.38 for predicting no change", "work of separation": "an error in a change of 1.04 J/m², against a bar of 0.45 and 0.54 for predicting no change"}}, "warnings": ["Only those faces of PbZrO₃ that have small cells were tried, so it may have one of lower energy.", "Nothing tests how far the two crystals would react in time, or whether this interface could be grown. Other faces, endings or oxygen contents can give very different values."], "caution": "Some of these results are doubtful; see the notes after them.", "substrate": {"formula": "PbZrO3", "space_group": "Pbam", "lattice_lengths_A": [5.88, 11.804, 8.193], "face": "(001)", "cells_in_the_ending": 1, "outer_planes_before_relaxing": "O₄, Zr₄O₄ at 0.5 Å, Pb₄O₄ at 2.4 Å", "on_the_relaxed_bare_face": "each element's outermost atom lies at a depth of 0.0 Å for O, 0.4 Å for Zr and 2.2 Å for Pb", "hse06_gap_eV": 3.53, "r2scan_rvv10_gap_without_spin_orbit_coupling_eV": 3.12, "spin_orbit_coupling_included": true, "bare_ionisation_energy_eV": 5.81, "bare_electron_affinity_eV": 2.28}, "film": {"formula": "PtCoO2", "space_group": "R-3m", "lattice_lengths_A": [2.815, 2.815, 17.819], "face": "(01-12)", "cells_in_the_ending": 1, "outer_planes_before_relaxing": "O, PtCo at 0.5 Å, O at 1.1 Å, O at 2.4 Å", "on_the_relaxed_bare_face": "each element's outermost atom lies at a depth of 0.0 Å for O, 0.6 Å for Co and 0.6 Å for Pt", "note": "The lattice lengths are the unstrained crystal's, and the bare levels the strained film's.", "bare_work_function_eV": 5.16}, "fit": "4 cells of PtCoO₂(01-12) on 1 of PbZrO₃(001), with [2-1-10] along [100], in 69.4 Å² and 200 atoms; the film is strained by +4.4% and −4.2% in the plane and +0.6% along its normal", "values": {"electron_barrier_eV": 1.62, "hole_barrier_eV": 1.91, "work_of_separation_J_per_m2": 1.98, "shortest_distance_across_A": 1.98, "interface_dipole_eV": 1.26}, "standard_errors": {"interface_dipole_eV": 0.01}, "definitions": {"electron_barrier_eV": "The substrate's conduction edge less the Fermi level.", "hole_barrier_eV": "The Fermi level less the substrate's valence edge.", "work_of_separation_J_per_m2": "The energy to part the interface into two relaxed slabs, with the film still strained.", "shortest_distance_across_A": "The shortest distance between an atom of the substrate and one of the film.", "interface_dipole_eV": "How far joining raises the film's levels against the substrate's, from where a common vacuum level puts them.", "standard_errors": "Rough allowances for tied endings, a field in a slab, charge in r²SCAN's bands or a semimetal's gap on the k-mesh. They aren't statistical, and leave out the method's own error."}, "search": ["the learned potential PET-MAD, with D3's dispersion, relaxed 30 placings of 3 pairs of endings, and has a work of separation of 2.00 J/m² for this one", "PbZrO₃ ends, before relaxing and in one cell of its face, in O₄, Zr₄O₄ at 0.5 Å, Pb₄O₄ at 2.4 Å", "PtCoO₂ ends, before relaxing and in one cell of its face, in O, PtCo at 0.5 Å, O at 1.1 Å, O at 2.4 Å"], "other_endings": ["in the same DFT with PbZrO₃ ending in Zr₄O₄, O₄ at 0.5 Å, Pb₄O₄ at 2.3 Å, which ranks 0.01 J/m² behind: electron barrier 1.63 eV, hole barrier 1.91 eV, dipole +1.29 eV and work of separation 1.98 J/m², with a bare ionisation energy of 5.78 eV for PbZrO₃ and Co–O nearest across (its joined cell's furthest atom, of O, moved 0.32 Å)", "in the same DFT with PbZrO₃ ending in Pb₄O₄, Zr₄O₄ at 1.9 Å, O₄ at 2.3 Å, which ranks 1.10 J/m² behind: electron barrier 1.56 eV, hole barrier 1.97 eV, dipole +1.76 eV and work of separation 0.89 J/m², with a bare ionisation energy of 5.37 eV for PbZrO₃ and Co–O nearest across (its joined cell's furthest atom, of Pb, moved 0.34 Å)", "another pair of endings ties with the first, in this ranking or in the potential's alone, so its values could have come first"], "bonding": "shortest distance across 1.98 Å (Co–O, the film's atom first); contacts within 1.17 times their covalent radii and 0.7 Å of both atoms' shortest: Co–O 5.8 per nm² at 1.98–2.00 Å, O–Zr 2.9 per nm² at 2.10 Å, Pt–Zr 2.9 per nm² at 2.79 Å", "structure": {"cell_A": [[5.88, 0.0, 0.0], [0.0, 11.804, 0.0], [0.0, 0.0, 50.4]], "symbols": "Pb Pb Pb Pb O O O O O O O O Zr Zr Zr Zr O O O O Pb Pb Pb Pb O O O O O O O O Zr Zr Zr Zr O O O O Pb Pb Pb Pb O O O O O O O O Zr Zr Zr Zr O O O O Pb Pb Pb Pb O O O O O O O O Zr Zr Zr Zr O O O O Pb Pb Pb Pb O O O O O O O O Zr Zr Zr Zr O O O O Pb Pb Pb Pb O O O O O O O O Zr Zr Zr Zr O O O O O Co Pt O O Co Pt O O Co Pt O O Co Pt O O Co Pt O O Co Pt O O Co Pt O O Co Pt O O Co Pt O O Co Pt O O Co Pt O O Co Pt O O Co Pt O O Co Pt O O Co Pt O O Co Pt O O Co Pt O O Co Pt O O Co Pt O O Co Pt O", "substrate_atoms": 120, "positions_from_the_learned_potential_A": [[0.82, 1.59, 7.62], [4.79, 10.03, 7.95], [3.76, 4.32, 7.62], [1.85, 7.67, 7.96], [1.24, 9.85, 7.92], [4.61, 2.26, 8.08], [4.18, 7.85, 7.92], [1.67, 3.64, 8.08], [0.28, 0.32, 9.51], [3.23, 5.58, 9.51], [0.26, 6.09, 9.75], [3.19, 11.62, 9.75], [4.49, 7.27, 9.89], [1.43, 4.41, 10.02], [4.36, 1.49, 10.02], [1.54, 10.44, 9.88], [5.47, 9.19, 10.02], [0.03, 3.01, 10.52], [2.97, 2.89, 10.53], [2.53, 8.52, 10.03], [1.24, 1.54, 12.01], [4.63, 10.25, 12.02], [4.18, 4.36, 12.01], [1.69, 7.46, 12.02], [1.18, 10.56, 11.95], [4.71, 1.02, 12.03], [4.12, 7.15, 11.95], [1.77, 4.88, 12.03], [0.18, 2.82, 13.79], [5.7, 8.99, 13.79], [2.76, 8.72, 13.79], [3.12, 3.09, 13.79], [1.42, 4.43, 14.06], [4.46, 7.37, 14.06], [1.52, 10.34, 14.06], [4.36, 1.47, 14.06], [0.0, 5.9, 14.24], [2.94, 0.0, 14.24], [0.0, 0.0, 14.44], [2.94, 5.9, 14.44], [1.19, 1.45, 16.1], [4.69, 10.35, 16.1], [4.13, 4.45, 16.1], [1.75, 7.35, 16.1], [1.32, 9.95, 16.1], [4.56, 1.86, 16.1], [4.26, 7.76, 16.1], [1.62, 4.04, 16.1], [0.0, 0.0, 17.76], [2.94, 5.9, 17.76], [0.0, 5.9, 17.97], [2.94, 0.0, 17.97], [4.46, 7.37, 18.15], [1.42, 4.43, 18.15], [4.36, 1.47, 18.15], [1.52, 10.34, 18.15], [5.7, 8.99, 18.41], [0.18, 2.82, 18.41], [3.12, 3.09, 18.41], [2.76, 8.72, 18.41], [1.23, 1.52, 20.2], [4.65, 10.28, 20.2], [4.17, 4.38, 20.2], [1.71, 7.42, 20.2], [1.18, 10.69, 20.2], [4.7, 1.11, 20.2], [4.12, 7.01, 20.2], [1.76, 4.79, 20.2], [0.18, 2.82, 21.98], [5.7, 8.99, 21.98], [2.76, 8.72, 21.98], [3.12, 3.09, 21.98], [1.42, 4.43, 22.25], [4.46, 7.37, 22.25], [1.52, 10.34, 22.25], [4.36, 1.47, 22.25], [0.0, 5.9, 22.43], [2.94, 0.0, 22.43], [0.0, 0.0, 22.64], [2.94, 5.9, 22.64], [1.19, 1.45, 24.29], [4.69, 10.35, 24.29], [4.13, 4.45, 24.29], [1.75, 7.35, 24.29], [1.32, 9.95, 24.29], [4.56, 1.86, 24.29], [4.26, 7.76, 24.29], [1.62, 4.04, 24.29], [0.0, 0.0, 25.95], [2.94, 5.9, 25.95], [5.88, 5.9, 26.06], [2.94, 11.8, 26.06], [4.46, 7.34, 26.35], [1.42, 4.45, 26.33], [4.36, 1.44, 26.35], [1.52, 10.35, 26.33], [5.77, 8.93, 26.65], [0.11, 2.87, 26.66], [3.05, 3.03, 26.66], [2.83, 8.77, 26.66], [1.33, 1.6, 28.4], [4.54, 10.12, 28.43], [4.28, 4.22, 28.44], [1.6, 7.5, 28.39], [1.3, 10.81, 28.36], [4.55, 1.07, 28.43], [4.28, 6.97, 28.43], [1.64, 4.91, 28.36], [0.04, 2.93, 29.95], [5.86, 8.85, 29.95], [2.9, 8.83, 29.95], [2.95, 2.95, 29.95], [1.45, 4.39, 30.31], [4.42, 7.28, 30.42], [1.48, 10.29, 30.31], [4.39, 1.38, 30.42], [0.02, 5.9, 30.89], [2.93, 11.8, 30.89], [5.88, 0.0, 30.91], [2.94, 5.9, 30.92], [1.47, 8.49, 42.78], [5.88, 7.49, 42.23], [1.47, 10.33, 42.17], [1.47, 6.35, 41.73], [5.88, 7.95, 40.44], [1.47, 6.89, 39.91], [5.88, 9.84, 39.87], [5.88, 5.83, 39.35], [1.47, 7.44, 38.1], [5.88, 6.37, 37.56], [1.47, 9.32, 37.56], [1.47, 5.31, 37.01], [0.0, 6.93, 35.77], [1.47, 5.86, 35.19], [5.87, 8.83, 35.26], [5.87, 10.71, 34.64], [1.48, 6.39, 33.4], [5.85, 11.23, 32.8], [1.47, 8.28, 33.01], [1.46, 10.13, 32.41], [1.47, 2.59, 42.78], [5.88, 1.58, 42.23], [1.47, 4.43, 42.17], [1.47, 0.45, 41.73], [5.88, 2.05, 40.44], [1.47, 0.98, 39.91], [5.88, 3.94, 39.87], [5.88, 11.73, 39.35], [1.47, 1.53, 38.1], [5.88, 0.47, 37.56], [1.47, 3.42, 37.56], [1.47, 11.21, 37.01], [5.88, 1.03, 35.77], [1.47, 11.76, 35.19], [5.88, 2.93, 35.26], [5.88, 4.81, 34.64], [1.46, 0.49, 33.4], [5.86, 5.32, 32.8], [1.48, 2.37, 33.01], [1.48, 4.23, 32.41], [4.41, 8.49, 42.78], [2.94, 7.49, 42.23], [4.41, 10.33, 42.17], [4.41, 6.35, 41.73], [2.94, 7.95, 40.44], [4.41, 6.89, 39.91], [2.94, 9.84, 39.87], [2.94, 5.83, 39.35], [4.41, 7.44, 38.1], [2.94, 6.37, 37.56], [4.41, 9.32, 37.56], [4.41, 5.31, 37.0], [2.94, 6.93, 35.77], [4.41, 5.87, 35.19], [2.94, 8.83, 35.26], [2.94, 10.71, 34.64], [4.42, 6.41, 33.38], [2.96, 11.22, 32.8], [4.41, 8.34, 32.96], [4.4, 10.15, 32.35], [4.41, 2.59, 42.78], [2.94, 1.58, 42.23], [4.41, 4.43, 42.17], [4.41, 0.45, 41.73], [2.94, 2.05, 40.44], [4.41, 0.98, 39.91], [2.94, 3.94, 39.87], [2.94, 11.73, 39.35], [4.41, 1.53, 38.1], [2.94, 0.47, 37.56], [4.41, 3.42, 37.56], [4.41, 11.21, 37.0], [2.94, 1.02, 35.77], [4.41, 11.77, 35.19], [2.94, 2.93, 35.26], [2.95, 4.81, 34.64], [4.4, 0.51, 33.38], [2.98, 5.32, 32.8], [4.41, 2.43, 32.96], [4.42, 4.24, 32.35]], "relaxed_positions_A": [[0.82, 1.59, 7.62], [4.79, 10.03, 7.95], [3.76, 4.32, 7.62], [1.85, 7.67, 7.96], [1.24, 9.85, 7.92], [4.61, 2.26, 8.08], [4.18, 7.85, 7.92], [1.67, 3.64, 8.08], [0.28, 0.32, 9.51], [3.23, 5.58, 9.51], [0.26, 6.09, 9.75], [3.19, 11.62, 9.75], [4.49, 7.27, 9.89], [1.43, 4.41, 10.02], [4.36, 1.49, 10.02], [1.54, 10.44, 9.88], [5.47, 9.19, 10.02], [0.03, 3.01, 10.52], [2.97, 2.89, 10.53], [2.53, 8.52, 10.03], [1.24, 1.54, 12.01], [4.63, 10.25, 12.02], [4.18, 4.36, 12.01], [1.69, 7.46, 12.02], [1.18, 10.56, 11.95], [4.71, 1.02, 12.03], [4.12, 7.15, 11.95], [1.77, 4.88, 12.03], [0.18, 2.82, 13.79], [5.7, 8.99, 13.79], [2.76, 8.72, 13.79], [3.12, 3.09, 13.79], [1.42, 4.43, 14.06], [4.46, 7.37, 14.06], [1.52, 10.34, 14.06], [4.36, 1.47, 14.06], [0.0, 5.9, 14.24], [2.94, 0.0, 14.24], [0.0, 0.0, 14.44], [2.94, 5.9, 14.44], [1.19, 1.45, 16.1], [4.69, 10.35, 16.1], [4.13, 4.45, 16.1], [1.75, 7.35, 16.1], [1.32, 9.95, 16.1], [4.56, 1.86, 16.1], [4.26, 7.76, 16.1], [1.62, 4.04, 16.1], [0.0, 0.0, 17.76], [2.94, 5.9, 17.76], [0.0, 5.9, 17.97], [2.94, 0.0, 17.97], [4.46, 7.37, 18.15], [1.42, 4.43, 18.15], [4.36, 1.47, 18.15], [1.52, 10.34, 18.15], [5.7, 8.99, 18.41], [0.18, 2.82, 18.41], [3.12, 3.09, 18.41], [2.76, 8.72, 18.41], [1.23, 1.52, 20.2], [4.65, 10.28, 20.2], [4.17, 4.38, 20.2], [1.71, 7.42, 20.2], [1.18, 10.69, 20.2], [4.7, 1.11, 20.2], [4.12, 7.01, 20.2], [1.76, 4.79, 20.2], [0.18, 2.82, 21.98], [5.7, 8.99, 21.98], [2.76, 8.72, 21.98], [3.12, 3.09, 21.98], [1.42, 4.43, 22.25], [4.46, 7.37, 22.25], [1.52, 10.34, 22.25], [4.36, 1.47, 22.25], [0.0, 5.9, 22.43], [2.94, 0.0, 22.43], [0.0, 0.0, 22.64], [2.94, 5.9, 22.64], [1.19, 1.45, 24.29], [4.69, 10.35, 24.29], [4.13, 4.45, 24.29], [1.75, 7.35, 24.29], [1.32, 9.95, 24.29], [4.56, 1.86, 24.29], [4.26, 7.76, 24.29], [1.62, 4.04, 24.29], [0.0, 0.0, 25.95], [2.94, 5.9, 25.95], [5.88, 5.9, 26.06], [2.94, 11.8, 26.06], [4.46, 7.34, 26.34], [1.41, 4.45, 26.33], [4.36, 1.44, 26.34], [1.53, 10.35, 26.33], [5.77, 8.93, 26.66], [0.11, 2.86, 26.66], [3.05, 3.03, 26.66], [2.83, 8.77, 26.66], [1.36, 1.63, 28.4], [4.54, 10.14, 28.44], [4.28, 4.23, 28.44], [1.58, 7.53, 28.4], [1.3, 10.81, 28.36], [4.54, 1.05, 28.42], [4.28, 6.95, 28.42], [1.64, 4.9, 28.36], [0.04, 2.93, 29.96], [5.86, 8.85, 29.96], [2.9, 8.83, 29.96], [2.96, 2.95, 29.96], [1.45, 4.43, 30.31], [4.42, 7.3, 30.4], [1.49, 10.33, 30.31], [4.4, 1.4, 30.4], [0.01, 5.91, 30.9], [2.93, 11.81, 30.9], [5.88, 0.01, 30.93], [2.94, 5.91, 30.93], [1.47, 8.51, 42.83], [5.88, 7.51, 42.28], [1.47, 10.35, 42.21], [1.47, 6.37, 41.77], [5.88, 7.97, 40.48], [1.47, 6.91, 39.95], [5.88, 9.86, 39.91], [5.88, 5.85, 39.39], [1.47, 7.45, 38.14], [5.88, 6.39, 37.6], [1.47, 9.34, 37.6], [1.47, 5.32, 37.05], [0.01, 6.92, 35.8], [1.47, 5.85, 35.22], [5.88, 8.82, 35.29], [5.87, 10.69, 34.67], [1.48, 6.36, 33.42], [5.84, 11.21, 32.81], [1.47, 8.25, 33.03], [1.46, 10.11, 32.4], [1.47, 2.61, 42.83], [5.88, 1.6, 42.28], [1.47, 4.45, 42.21], [1.47, 0.47, 41.77], [5.88, 2.07, 40.48], [1.47, 1.0, 39.95], [5.88, 3.96, 39.91], [5.88, 11.75, 39.39], [1.47, 1.55, 38.14], [5.88, 0.49, 37.6], [1.47, 3.44, 37.6], [1.47, 11.22, 37.05], [5.88, 1.02, 35.8], [1.47, 11.75, 35.22], [5.88, 2.92, 35.29], [5.88, 4.79, 34.66], [1.46, 0.46, 33.42], [5.86, 5.3, 32.81], [1.47, 2.35, 33.03], [1.48, 4.2, 32.4], [4.41, 8.51, 42.83], [2.94, 7.51, 42.28], [4.41, 10.35, 42.21], [4.41, 6.37, 41.77], [2.94, 7.97, 40.48], [4.41, 6.91, 39.95], [2.94, 9.86, 39.91], [2.94, 5.85, 39.39], [4.41, 7.45, 38.14], [2.94, 6.39, 37.6], [4.41, 9.34, 37.6], [4.41, 5.32, 37.04], [2.94, 6.92, 35.8], [4.41, 5.86, 35.22], [2.94, 8.82, 35.29], [2.94, 10.69, 34.66], [4.42, 6.38, 33.42], [2.96, 11.21, 32.81], [4.41, 8.32, 32.99], [4.4, 10.13, 32.33], [4.41, 2.61, 42.83], [2.94, 1.6, 42.28], [4.41, 4.45, 42.21], [4.41, 0.47, 41.77], [2.94, 2.07, 40.48], [4.41, 1.0, 39.95], [2.94, 3.96, 39.91], [2.94, 11.75, 39.39], [4.41, 1.55, 38.14], [2.94, 0.49, 37.6], [4.41, 3.44, 37.6], [4.41, 11.22, 37.04], [2.93, 1.02, 35.8], [4.41, 11.76, 35.22], [2.94, 2.92, 35.29], [2.95, 4.79, 34.66], [4.4, 0.48, 33.42], [2.98, 5.3, 32.81], [4.41, 2.42, 32.99], [4.42, 4.23, 32.33]], "largest_force_eV_per_A": 0.011}, "notes_on_the_results": {"known_limit": "Against measurements of liquid metals on crystals with a gap, this method's works of separation did worse than predicting no change. They are those of ideal, clean faces, and can be many times the measured ones, above all on diamond, SiC and nitrides. "}, "run_times": ["structure search with the learned potential PET-MAD and D3 (200 atoms): 586 s on 16 vCPUs (AMD EPYC).", "r²SCAN+rVV10 potentials and edges of a bulk crystal in our DFT code (40 atoms): 16 s on 16 vCPUs (Intel Xeon).", "HSE06 band edges of a bulk crystal in our DFT code (40 atoms): 50 s on 60 vCPUs (AMD EPYC).", "r²SCAN+rVV10 relaxation of a slab in our DFT code, 7 runs (80 to 200 atoms): 134 to 1,114 s each on 16 vCPUs (AMD EPYC, Intel Xeon).", "r²SCAN+rVV10 single point of a slab in our DFT code, 3 runs (200 atoms): 303 to 505 s each on 60 vCPUs (AMD EPYC, Intel Xeon).", "r²SCAN+rVV10 single point of a slab in our DFT code, 4 runs (80 to 120 atoms): 123 to 226 s each on 16 vCPUs (AMD EPYC)."]}